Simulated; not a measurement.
{"film": "amorphous In–Ga–Zn oxide (In:Ga:Zn = 3:1:2)", "defect": "an added N₂ molecule", "method": "Plane-wave PAW DFT in our DFT code, at the one k-point (¼, ¼, ¼) and at the film's own fixed lattice. r²SCAN found the structures, with the middle of a smooth cutoff at 330 eV in the searches and then at 540 eV. HSE06, DD-PBE0 and HISS are single points at those structures, at 510 eV. DD-PBE0 has 1/ε∞ = 0.26 of exact exchange, by the film's calculated ε∞, and HISS is a double range-separated hybrid. An even number of electrons was relaxed without spin, and then tested for a lower magnetic state in r²SCAN, but not in the hybrids. \"HSE06, relaxed\" is no single point, but has each structure converged again in HSE06. At each charge DFT relaxed starting structures about the site. Where a first round of those gave a form of the wanted sort, with an even number of electrons, a learned potential proposed more. The lowest form of that sort was taken, which needn't be the lowest in the cell. Where hops were searched, it then settled, step by step, into any lower minimum that it reaches with its charge kept, either over less than 0.2 eV or, if that minimum is no hop away, by a way no higher than its lowest hop. The film wasn't annealed about it. Only whole, neutral N₂ was searched. The first starts lay within about 3.5 Å of the chosen O, and were followed wherever they relaxed to. No dispersion correction was added, which would lower a molecule's energy in the film. Its turning and rattling are treated as harmonic vibrations, which is crude in a wide void. A hop moves the defect by over 1.5 Å, or changes which anions are bonded to each other. It keeps its charge all the way, and in r²SCAN has a barrier back of at least 0.15 eV. Ways on which the charge leaves for a band weren't aimed at, and don't count. A hop may only cross the void that it's in, and leaving that can take several times as much, so the lowest doesn't show how mobile it is. It starts beside its cell's widest void, so the barriers to leaving that are probably higher than those between narrower places. A hop's barrier is r²SCAN's highest saddle over the start, with no zero-point energy or correction for images. Where it has several, those within 0.1 eV of that one were tested too, and some lower ones, as where its prefactor is large. Its rate adds the waiting time over any of them that lengthens the wait by a quarter or more in some method. An untested one may still be the slowest. A rate is along that one way, and counts no time in any minimum but the start. A hop's end may fall further. A single hop may be undone, so these aren't the activation energies of diffusion. Rates are from harmonic transition-state theory with quantum modes and no thermal expansion, times Skodje and Truhlar's tunnelling factor for a parabolic barrier. A prefactor is one saddle's rate divided by exp(−barrier/kT), so it includes the zero-point energy, which the barrier leaves out. Every method's rate has r²SCAN's prefactor, in which any other mode within 15 cm⁻¹ of zero counts as 15. A hop is a site's lowest of its sort in r²SCAN, even where the defect would sooner ionise. A site has no value where none of that sort was converged, and may have none where its search suggests a lower one, so those that have one needn't be typical. Nor has it one in a method in which the hop is shallow, with a filled level at its start or a counted saddle over the conduction edge or within 0.3 eV of it. Of a site's hops that end with the same sort of bonds among anions, only the lowest counts, and none does where a lower way was left unjoined. Two sites that lead to one form and hop count once. Each quantity is over the sites that have it in all the methods shown, if there are at least four, and a method that lacks over a fifth of its sites isn't shown. Any groups are by the metals about the defect's anion at the start.", "film's_making": "The film is modelled by 7 cubic, periodic and stoichiometric cells of 168 atoms, with no surface and no hydrogen of their own. A learned potential cooled each from a melt, at 10 K/ps from 1,900 to 700 K, at no pressure. 1 more of this film's cells was dropped for beginning to crystallise. r²SCAN relaxed the cells to zero pressure, though a cube keeps a shear stress of about 1 GPa, and aged them: it put a vacancy (neutral, and +2) or a proton at each O, or a hydride beside each metal atom, relaxed, undid that and relaxed again, and kept any form that was over 0.04 eV lower with no O–O or metal–metal bond. A wider search can still find lower ones. A sputtered or ALD film isn't made so, and its structure may differ.", "known_errors": {"hops": "At 14 sites of seven such defects in two compositions, r²SCAN's search was repeated with about twice the starts and paths. Two, of F and Cl in an O's place, found lower starts and hadn't ended. Of the others' 14 lowest barriers, eight stayed within 0.05 eV, and six fell, by 3 to 23%, so a lower hop is often missed. Converged again in cells four times as large, in r²SCAN at the lower cutoff, 13 barriers moved by 0.06 eV (root mean square; 4% of their mean), and one of them by about 20%. Another, which moves 26 atoms, didn't converge there. At the same structures, 94 r²SCAN barriers, none of them O₂'s, differed in VASP by 0.05 eV (root mean square; 4% of their mean), and the oxide ion's by 9%. Against the RPA at the same structures, 131 barriers of F, Cl, N₂ and the oxide ion differed by 8% in r²SCAN, 4% in HSE06, 5% in DD-PBE0 and 14% in HISS (root mean squares, over their mean of 1.3 eV). These defects' prefactors weren't tested, and nor was the harmonic approximation."}, "lab_check": {"hops": "We know of no measured barrier or rate that is surely this defect's, so these values are unchecked."}, "density_g/cm³": 6.19, "sites": "7 in 7 cells, each an O that was chosen beside its cell's widest void", "sites_at_which_a_hop_was_found,_by_charge": {"0": 7}, "the barrier of the lowest hop found at charge 0 (N₂ moves to another place), in eV": {"sites": 6, "mean": {"r²SCAN": 1.68, "HSE06": 1.67, "DD-PBE0": 1.66, "HISS": 1.64, "HSE06, relaxed": 1.67}, "standard_deviation": {"r²SCAN": 0.83, "HSE06": 0.86, "DD-PBE0": 0.86, "HISS": 0.82, "HSE06, relaxed": 0.86}, "least": {"r²SCAN": 0.57, "HSE06": 0.6, "DD-PBE0": 0.6, "HISS": 0.66, "HSE06, relaxed": 0.58}, "most": {"r²SCAN": 2.6, "HSE06": 2.72, "DD-PBE0": 2.7, "HISS": 2.57, "HSE06, relaxed": 2.69}}, "log10 of the rate per second of the lowest hop found at charge 0 (N₂ moves to another place), at 100 °C": {"sites": 6, "mean": {"r²SCAN": -10.6, "HSE06": -10.5, "DD-PBE0": -10.4, "HISS": -10.1, "HSE06, relaxed": -10.5}, "standard_deviation": {"r²SCAN": 12.0, "HSE06": 12.4, "DD-PBE0": 12.3, "HISS": 11.7, "HSE06, relaxed": 12.4}}, "log10 of the rate per second of the lowest hop found at charge 0 (N₂ moves to another place), at 250 °C": {"sites": 6, "mean": {"r²SCAN": -4.0, "HSE06": -4.0, "DD-PBE0": -3.9, "HISS": -3.7, "HSE06, relaxed": -4.0}, "standard_deviation": {"r²SCAN": 8.7, "HSE06": 9.0, "DD-PBE0": 9.0, "HISS": 8.5, "HSE06, relaxed": 9.0}}, "log10 of the rate per second of the lowest hop found at charge 0 (N₂ moves to another place), at 400 °C": {"sites": 6, "mean": {"r²SCAN": -0.4, "HSE06": -0.4, "DD-PBE0": -0.3, "HISS": -0.1, "HSE06, relaxed": -0.4}, "standard_deviation": {"r²SCAN": 6.9, "HSE06": 7.2, "DD-PBE0": 7.1, "HISS": 6.8, "HSE06, relaxed": 7.2}}}